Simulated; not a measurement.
{"material": "Pnma Ca₂Sn(100) on P6₃mc GaN(10-10)", "family": "junctions of semiconductors and insulators", "design": {"substrate": "GaN", "film": "Ca2Sn", "fit": 1}, "method": "One abrupt interface between two stoichiometric slabs in vacuum, at 0 K, with the film strained to the substrate. Indices are on the axes of each space group's standard setting. Each crystal was relaxed beforehand in r²SCAN+rVV10 in VASP. The learned potential PET-MAD ranked its faces and endings, and with D3 chose the arrangement, and but for magnetic metals and some other magnets set the film's thinning and inner displacements and each slab's far face, which DFT holds as they are. r²SCAN+rVV10 in our DFT code (PAW, 480 eV, dipole correction) relaxed up to 6 Å on each side of the interface, and the same atoms of each slab alone, for up to three pairs of endings. The values are those of the pair with the highest work of separation less the cost of its two cuts, which is the potential's less what the bare slabs gain in DFT. Band edges are those of the unstrained bulk crystals in HSE06, plus any spin–orbit shift from r²SCAN in VASP, lined up by the atoms' potentials in each slab's middle, and followed to the interface along any field there.", "check_against_measurements": {"summary": "The valence offsets were compared with published measurements on 103 pairs, whatever face was measured, and the conduction offsets on 40, many of them derived from measured gaps. They were 0.91 and 0.93 eV off (root mean square). Half of the valence offsets were within 0.38 eV, but 19 missed by over 1 eV, and the worst by 3.9 eV. Sorted afterwards, those with a face that is said to be made neutral by a partly filled plane, or with a warning of a field, did no better than predicting no change, and those with a gap of over 6 eV were about 1.2 eV off. The work and the dipole are unchecked. About a fifth of the library was added after this comparison: most of its magnets, ordered alloys and semimetals, every crystal of over 24 atoms, and those with Pr, Nd or a noble gas.", "properties": {"valence offset": {"bar": "missed, with a mean error in a change of 0.92 eV, against a bar of 0.35 and 1.76 for predicting no change", "least_change_taken_as_resolved": "0.95 eV"}, "conduction offset": {"bar": "missed, with a mean error in a change of 0.70 eV, against a bar of 0.35 and 1.42 for predicting no change", "least_change_taken_as_resolved": "0.95 eV"}}}, "warnings": ["Nothing tests how far the two crystals would react in time, or whether this interface could be grown. Other faces, endings or oxygen contents can give very different values."], "substrate": {"formula": "GaN", "space_group": "P6_3mc", "lattice_lengths_A": [3.182, 3.182, 5.183], "face": "(10-10)", "cells_in_the_ending": 1, "outer_planes_before_relaxing": "GaN, GaN at 0.9 Å, GaN at 2.8 Å", "on_the_relaxed_bare_face": "each element's outermost atom lies at a depth of 0.0 Å for N and 0.2 Å for Ga", "hse06_gap_eV": 3.2, "r2scan_rvv10_gap_without_spin_orbit_coupling_eV": 2.32, "spin_orbit_coupling_included": true, "bare_ionisation_energy_eV": 6.54, "bare_electron_affinity_eV": 3.34}, "film": {"formula": "Ca2Sn", "space_group": "Pnma", "lattice_lengths_A": [7.907, 5.04, 9.531], "face": "(100)", "cells_in_the_ending": 1, "outer_planes_before_relaxing": "Ca, Ca at 1.1 Å, Sn₂ at 1.8 Å, Ca at 2.5 Å", "on_the_relaxed_bare_face": "each element's outermost atom lies at a depth of 0.0 Å for Ca and 1.2 Å for Sn", "note": "The lattice lengths are the unstrained crystal's, and the bare levels the strained film's.", "hse06_gap_eV": 0.38, "r2scan_rvv10_gap_without_spin_orbit_coupling_eV": 0.31, "spin_orbit_coupling_included": true, "bare_ionisation_energy_eV": 2.61, "bare_electron_affinity_eV": 2.23}, "fit": "1 cell of Ca₂Sn(100) on 3 of GaN(10-10), with [010] along [0001], in 49.5 Å² and 120 atoms; the film is strained by +2.8% and +0.2% in the plane and −2.5% along its normal", "values": {"valence_offset_eV": 2.41, "conduction_offset_eV": -0.41, "work_of_separation_J_per_m2": 1.68, "shortest_distance_across_A": 2.33, "interface_dipole_eV": -1.52, "alignment": "straddling (type I), with the lower conduction edge in Ca₂Sn and the higher valence edge in Ca₂Sn"}, "standard_errors": {}, "definitions": {"valence_offset_eV": "The film's valence edge less the substrate's.", "conduction_offset_eV": "The film's conduction edge less the substrate's.", "work_of_separation_J_per_m2": "The energy to part the interface into two relaxed slabs, with the film still strained.", "shortest_distance_across_A": "The shortest distance between an atom of the substrate and one of the film.", "interface_dipole_eV": "How far joining raises the film's levels against the substrate's, from where a common vacuum level puts them."}, "search": ["the learned potential PET-MAD, with D3's dispersion, relaxed 32 placings, and has a work of separation of 1.79 J/m² for this one", "GaN ends, before relaxing and in one cell of its face, in GaN, GaN at 0.9 Å, GaN at 2.8 Å", "Ca₂Sn ends, before relaxing and in one cell of its face, in Ca, Ca at 1.1 Å, Sn₂ at 1.8 Å, Ca at 2.5 Å"], "other_endings": [], "bonding": "shortest distance across 2.33 Å (Ca–N, the film's atom first); contacts within 1.17 times their covalent radii and 0.7 Å of both atoms' shortest: Ca–N 8.1 per nm² at 2.33–2.66 Å, Ca–Ga 4.0 per nm² at 2.78–2.92 Å, Sn–Ga 2.0 per nm² at 2.81 Å", "structure": {"cell_A": [[0.0, 5.183, 0.0], [-9.547, 0.0, 0.0], [0.0, 0.0, 56.0]], "symbols": "Ga N Ga N Ga N Ga N Ga N Ga N Ga N Ga N Ga N Ga N Ga N Ga N Ga N Ga N Ga N Ga N Ga N Ga N Ga N Ga N Ga N Ga N Ga N Ga N Ga N Ga N Ga N Ga N Ga N Ga N Ga N Ga N Ga N Ga N Ga N Ga N Ga N Ga N Ga N Ga N Ga N Ga N Ca Ca Sn Sn Ca Ca Ca Ca Sn Sn Ca Ca Ca Ca Sn Sn Ca Ca Ca Ca Sn Sn Ca Ca Ca Ca Sn Sn Ca Ca Ca Ca Sn Sn Ca Ca", "substrate_atoms": 84, "positions_from_the_learned_potential_A": [[-3.18, 5.01, 7.52], [-3.18, 3.22, 7.25], [-4.77, 2.61, 8.06], [-4.77, 0.66, 8.13], [-4.77, 5.16, 10.03], [-4.77, 3.22, 9.98], [-6.36, 2.61, 10.89], [-6.37, 0.65, 10.9], [-3.18, 5.18, 12.73], [-3.18, 3.23, 12.73], [-4.77, 2.59, 13.65], [-4.77, 0.64, 13.65], [-4.77, 5.18, 15.49], [-4.77, 3.23, 15.49], [-6.36, 2.59, 16.41], [-6.36, 0.64, 16.41], [-3.18, 5.18, 18.25], [-3.18, 3.23, 18.25], [-4.77, 2.59, 19.16], [-4.77, 0.64, 19.16], [-4.79, 0.01, 20.99], [-4.77, 3.23, 21.03], [-6.36, 2.57, 21.87], [-6.37, 0.62, 21.97], [-3.13, 5.18, 23.67], [-3.14, 3.23, 23.79], [-4.75, 2.46, 24.42], [-4.71, 0.61, 24.64], [-0.0, 5.01, 7.52], [-9.55, 3.22, 7.25], [-1.59, 2.61, 8.06], [-1.59, 0.66, 8.13], [-1.59, 5.16, 10.03], [-1.59, 3.22, 9.98], [-3.18, 2.61, 10.89], [-3.18, 0.65, 10.9], [-0.0, 5.18, 12.73], [-0.0, 3.23, 12.73], [-1.59, 2.59, 13.65], [-1.59, 0.64, 13.65], [-1.59, 5.18, 15.49], [-1.59, 3.23, 15.49], [-3.18, 2.59, 16.41], [-3.18, 0.64, 16.41], [-0.0, 5.18, 18.25], [-0.0, 3.23, 18.25], [-1.59, 2.59, 19.16], [-1.59, 0.64, 19.16], [-1.58, 0.0, 20.96], [-1.59, 3.24, 21.01], [-3.16, 2.58, 21.9], [-3.17, 0.64, 21.87], [-0.06, 5.18, 23.72], [-0.03, 3.23, 23.79], [-1.58, 2.55, 24.85], [-1.6, 0.59, 24.72], [-6.37, 5.01, 7.52], [-6.36, 3.22, 7.25], [-7.95, 2.61, 8.06], [-7.96, 0.66, 8.13], [-7.96, 5.16, 10.03], [-7.96, 3.22, 9.98], [-9.55, 2.61, 10.89], [-0.0, 0.65, 10.9], [-6.36, 5.18, 12.73], [-6.36, 3.23, 12.73], [-7.96, 2.59, 13.65], [-7.96, 0.64, 13.65], [-7.96, 5.18, 15.49], [-7.96, 3.23, 15.49], [-9.55, 2.59, 16.41], [-9.55, 0.64, 16.41], [-6.36, 5.18, 18.25], [-6.36, 3.23, 18.25], [-7.96, 2.59, 19.16], [-7.96, 0.64, 19.16], [-7.95, 0.01, 21.0], [-7.96, 3.23, 21.03], [-0.03, 2.58, 21.9], [-0.01, 0.63, 21.9], [-6.37, 5.18, 23.86], [-6.36, 3.23, 23.81], [-7.98, 2.45, 24.39], [-8.02, 0.62, 24.68], [-6.91, 2.87, 48.75], [-1.13, 2.87, 48.11], [-8.73, 0.28, 47.57], [-4.07, 2.87, 47.21], [-5.63, 0.28, 46.57], [-2.12, 0.28, 45.64], [-8.03, 2.87, 45.2], [-4.39, 2.87, 44.06], [-6.09, 0.28, 43.42], [-1.32, 2.87, 43.47], [-9.18, 0.28, 42.77], [-3.29, 0.29, 41.68], [-6.9, 2.86, 41.36], [-1.01, 2.87, 40.26], [-8.87, 0.29, 39.56], [-4.1, 2.88, 39.61], [-5.78, 0.28, 38.92], [-2.13, 0.27, 37.82], [-8.06, 2.88, 37.5], [-4.4, 2.87, 36.4], [-6.09, 0.28, 35.71], [-1.32, 2.87, 35.76], [-9.18, 0.28, 35.06], [-3.29, 0.29, 33.97], [-6.9, 2.86, 33.65], [-1.01, 2.87, 32.55], [-8.87, 0.29, 31.85], [-4.1, 2.88, 31.9], [-5.79, 0.28, 31.28], [-2.13, 0.28, 30.0], [-8.19, 2.87, 29.5], [-4.66, 2.88, 28.75], [-6.34, 0.29, 28.24], [-1.55, 2.87, 27.69], [-9.23, 0.27, 26.68], [-3.31, 0.25, 26.5]], "relaxed_positions_A": [[-3.18, 5.01, 7.52], [-3.18, 3.22, 7.25], [-4.77, 2.61, 8.06], [-4.77, 0.66, 8.13], [-4.77, 5.16, 10.03], [-4.77, 3.22, 9.98], [-6.36, 2.61, 10.89], [-6.37, 0.65, 10.9], [-3.18, 5.18, 12.73], [-3.18, 3.23, 12.73], [-4.77, 2.59, 13.65], [-4.77, 0.64, 13.65], [-4.77, 5.18, 15.49], [-4.77, 3.23, 15.49], [-6.36, 2.59, 16.41], [-6.36, 0.64, 16.41], [-3.18, 5.18, 18.25], [-3.18, 3.23, 18.25], [-4.77, 2.59, 19.16], [-4.77, 0.64, 19.16], [-4.79, 0.01, 21.01], [-4.77, 3.24, 21.01], [-6.35, 2.58, 21.91], [-6.37, 0.63, 21.95], [-3.14, 5.21, 23.65], [-3.16, 3.25, 23.8], [-4.77, 2.56, 24.68], [-4.7, 0.67, 24.6], [-0.0, 5.01, 7.52], [-9.55, 3.22, 7.25], [-1.59, 2.61, 8.06], [-1.59, 0.66, 8.13], [-1.59, 5.16, 10.03], [-1.59, 3.22, 9.98], [-3.18, 2.61, 10.89], [-3.18, 0.65, 10.9], [0.0, 5.18, 12.73], [0.0, 3.23, 12.73], [-1.59, 2.59, 13.65], [-1.59, 0.64, 13.65], [-1.59, 5.18, 15.49], [-1.59, 3.23, 15.49], [-3.18, 2.59, 16.41], [-3.18, 0.64, 16.41], [0.0, 5.18, 18.25], [0.0, 3.23, 18.25], [-1.59, 2.59, 19.16], [-1.59, 0.64, 19.16], [-1.59, 0.0, 20.97], [-1.6, 3.24, 21.0], [-3.18, 2.6, 21.95], [-3.17, 0.66, 21.85], [-0.06, 5.19, 23.7], [-0.03, 3.23, 23.78], [-1.6, 2.54, 24.85], [-1.59, 0.58, 24.71], [-6.37, 5.01, 7.52], [-6.36, 3.22, 7.25], [-7.95, 2.61, 8.06], [-7.96, 0.66, 8.13], [-7.96, 5.16, 10.03], [-7.96, 3.22, 9.98], [-9.55, 2.61, 10.89], [-0.0, 0.65, 10.9], [-6.36, 5.18, 12.73], [-6.36, 3.23, 12.73], [-7.96, 2.59, 13.65], [-7.96, 0.64, 13.65], [-7.96, 5.18, 15.49], [-7.96, 3.23, 15.49], [-9.55, 2.59, 16.41], [-9.55, 0.64, 16.41], [-6.36, 5.18, 18.25], [-6.36, 3.23, 18.25], [-7.96, 2.59, 19.16], [-7.96, 0.64, 19.16], [-7.94, 0.0, 21.01], [-7.96, 3.23, 21.01], [-0.02, 2.59, 21.91], [-0.01, 0.64, 21.88], [-6.35, 5.2, 23.88], [-6.36, 3.25, 23.78], [-7.96, 2.47, 24.43], [-8.02, 0.63, 24.65], [-6.96, 2.54, 48.6], [-1.17, 2.54, 47.96], [-8.77, -0.06, 47.42], [-4.12, 2.54, 47.06], [-5.68, -0.05, 46.41], [-2.17, -0.06, 45.49], [-8.08, 2.54, 45.05], [-4.44, 2.54, 43.91], [-6.14, -0.06, 43.27], [-1.36, 2.54, 43.31], [-9.22, -0.05, 42.62], [-3.34, -0.04, 41.53], [-6.94, 2.53, 41.2], [-1.06, 2.54, 40.1], [-8.91, -0.05, 39.41], [-4.14, 2.54, 39.46], [-5.83, -0.05, 38.77], [-2.17, -0.06, 37.67], [-8.11, 2.55, 37.34], [-4.45, 2.54, 36.25], [-6.14, -0.06, 35.56], [-1.36, 2.54, 35.6], [-9.22, -0.05, 34.91], [-3.34, -0.04, 33.82], [-6.94, 2.53, 33.49], [-1.06, 2.54, 32.39], [-8.91, -0.05, 31.7], [-4.14, 2.54, 31.75], [-5.85, -0.07, 31.12], [-2.18, -0.0, 29.92], [-8.26, 2.61, 29.4], [-4.71, 2.53, 28.55], [-6.39, -0.16, 28.03], [-1.59, 2.72, 27.66], [-9.32, 0.16, 26.6], [-3.4, 0.03, 26.42]], "largest_force_eV_per_A": 0.068}, "run_times": ["structure search with the learned potential PET-MAD and D3 (120 atoms): 190 s on 16 vCPUs (Intel Xeon).", "r²SCAN+rVV10 potentials and edges of a bulk crystal in our DFT code, 2 runs (4 to 12 atoms): 6 to 7 s each on 16 vCPUs (AMD EPYC, Intel Xeon).", "HSE06 band edges of a bulk crystal in our DFT code, 2 runs (4 to 12 atoms): 9 to 13 s each on 16 vCPUs (AMD EPYC, Intel Xeon).", "r²SCAN+rVV10 relaxation of a slab in our DFT code, 3 runs (36 to 120 atoms): 59 to 896 s each on 16 vCPUs (AMD EPYC).", "r²SCAN+rVV10 single point of a slab in our DFT code, 3 runs (36 to 120 atoms): 19 to 110 s each on 16 vCPUs (AMD EPYC)."]}